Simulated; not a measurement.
{"series": "Adsorption of the hydrogen halides on bare CoSi₂(111), ending in a Si–Co–Si trilayer", "what_changes": "the halogen", "about": "These values are gathered from the members' own records, and the series may have further members that aren't given here. A pair of members is compared in the methods that have both. The methods disagree on it if two put it in opposite orders, each by more than any stated margin, and it's otherwise too close to tell if one is within that margin. Signs are counted likewise. A percentage is null where the mean size is within the margin. Agreement between methods doesn't show that they're right.", "quantities": [{"quantity": "adsorption energy, in eV", "methods_and_checks": ["Plane-wave PAW DFT, with one adsorbate in a periodic slab's cell. A learned potential proposed the poses, r²SCAN+rVV10 relaxed the best, and the other functionals took its lowest structure, which they relaxed again on metals and left as it was elsewhere, so another form may be lower in them. Each value is for the lowest structure found in which the adsorbate stays whole, counted from the clean slab and the free adsorbate, and is negative for binding. A member that reacted in every start, or in effect in its lowest structure, is missing. Reactions weren't searched for and no barrier was calculated, so a member with no remark on a lower product may be only metastable too. Members can also differ in their cell, as each one's coverage shows, and unlike surfaces in their slab's thickness and in how fully they're ended."], "members": [{"member": "HF", "note": "0.9 per nm²; no bond to the surface; its class is unchecked against measurements", "r²SCAN+rVV10": -0.23, "rev-vdW-DF2": -0.21, "vdW-DF2": -0.19}, {"member": "HCl", "note": "0.9 per nm²; no bond to the surface; its class is unchecked against measurements", "r²SCAN+rVV10": -0.21, "rev-vdW-DF2": -0.21, "vdW-DF2": -0.18}, {"member": "HBr", "note": "0.9 per nm²; no bond to the surface; the search also met a lower product of a reaction, at -2.00 eV in r²SCAN+rVV10; its class is unchecked against measurements", "r²SCAN+rVV10": -0.23, "rev-vdW-DF2": -0.23, "vdW-DF2": -0.2}, {"member": "HI", "note": "0.9 per nm²; I bonded to the surface's Co at 2.60 Å; the search also met a lower product of a reaction, at -2.22 eV in r²SCAN+rVV10; its class is unchecked against measurements", "r²SCAN+rVV10": -0.45, "rev-vdW-DF2": -0.32, "vdW-DF2": -0.24, "RPBE": 0.16}], "agreement": {"margin": 0.05, "all methods": {"on_each_member's_sign": {"agree": 3, "disagree": 1}, "on_each_pair's_order": {"agree": 1, "disagree": 0, "too_close_to_tell": 5}}, "rev-vdW-DF2 against r²SCAN+rVV10": {"on_each_member's_sign": {"agree": 4, "disagree": 0}, "on_each_pair's_order": {"agree": 3, "disagree": 0, "too_close_to_tell": 3}, "mean_difference": 0.0375, "mean_absolute_difference_as_percent_of_the_mean_size": 13.4, "mean_absolute_difference_in_changes_between_members_as_percent_of_their_mean_size": 56.9}, "vdW-DF2 against r²SCAN+rVV10": {"on_each_member's_sign": {"agree": 4, "disagree": 0}, "on_each_pair's_order": {"agree": 1, "disagree": 0, "too_close_to_tell": 5}, "mean_difference": 0.0775, "mean_absolute_difference_as_percent_of_the_mean_size": 27.7, "mean_absolute_difference_in_changes_between_members_as_percent_of_their_mean_size": 76.4}}}]}